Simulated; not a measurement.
{"formula": "La5Ge3P", "space_group": "P6_3/mcm", "property": "plasma frequency and Fermi velocity", "method": {"name": "r²SCAN", "program": "The DFT code and BoltzTraP2 26.3.1", "known_error": "In our tests on 28 metals, its plasma frequencies missed the measured ones by 13% in the median and were mostly too high, most of all in the magnets Fe and FeSn, at 1.7 and 2.6 times the measured."}, "notes": ["BoltzTraP2 interpolated the bands from 572 irreducible k-points. The sums over the Fermi surface are at 300 K, without spin–orbit coupling. The plasma frequency is Drude's, unscreened. All electrons are taken to have one mean free path λ, which isn't calculated. Correlations that make electrons heavier are left out."], "caution": "Some of these results are doubtful; see the notes after them.", "structure": {"cell": {"a": 9.125, "c": 7.308}, "sites": [["La", "4d", "1/3", "2/3", 0], ["La", "6g", 0.2453, 0, 0.25], ["Ge", "6g", 0.5967, 0, 0.25], ["P", "2b", 0, 0, 0]], "relaxed_in": "r²SCAN", "starting_structure": "a guess, made by putting other elements into another crystal's structure, and relaxing or resizing it with learned potentials"}, "values": {"plasma_frequency_eV": 0.47, "rms_fermi_velocity_1e5_m_per_s": 2.51, "resistivity_times_mean_free_path_1e-16_ohm_m2": 593, "lowest_plasma_frequency_eV": 0.37, "highest_plasma_frequency_eV": 0.62, "resistivity_times_mean_free_path_along_best_axis_1e-16_ohm_m2": 377, "resistivity_times_mean_free_path_along_worst_axis_1e-16_ohm_m2": 832}, "ground_state": {"method": "r²SCAN", "program": "dft", "energy_above_hull_meV_per_atom": 91, "magnetic_order": "none"}, "notes_on_the_results": {"notes": ["The plasma frequency is 0.37 eV in the ab plane and 0.62 along c, with a root mean square of 0.47. On their own k-mesh, these sums have 0.039 states per eV and atom at the Fermi level.", "The resistivity times λ is 832 × 10⁻¹⁶ Ω m² in the ab plane and 377 along c, with a harmonic mean of 593.", "In this method it has few carriers, whose number rests on a slight overlap of the bands, so these figures are only rough.", "The remaining notes are on the crystal's structure and ground state.", "The ground state's bands, in r²SCAN, touch or overlap only slightly, and that functional can close a real gap."]}, "run_times": {"this_property": ["r²SCAN single point with band energies, 9 runs (18 atoms, 150 k-points): from 17 s (bands at 20 k-points) to 1.7 min (bands at 320 k-points) on 16 vCPUs, summing to 7.8 min.", "BoltzTraP2, band interpolation and Boltzmann transport, 5 runs (18 atoms, 11 bands): from 2 s (20 irreducible k-points) to 5 s (572 irreducible k-points) on 4 vCPUs (AMD EPYC), summing to 14 s.", "Together these used 2.1 vCPU-hours."]}}